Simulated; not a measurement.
{"reaction": "NbCl5 + CH3C(O)OH → Nb(CH3C(O)O)Cl4 + HCl", "what": "Protolysis in the gas: the CH3C(O)O of CH3C(O)OH takes the place of Cl on Nb, and that leaves with its H.", "abbreviations": {"CH3C(O)O": "acetate"}, "about": "One reaction of two uncharged molecules in the gas. The first is a precursor for atomic layer or chemical vapour deposition, a fragment of one or the product of its earlier exchanges, and the other a co-reactant, etchant, by-product or radical that it may meet. Such reactions run where doses overlap, and are only analogues of those on a surface. The reaction was listed by rule, so the same pair may react faster in another way, and its molecules may never have been made. Each is taken as a monomer, though some, such as BH3 and many of Al's, dimerise. Formulas show which atoms are joined, and no multiple bonds.", "method": {"program": "PySCF 2.15.1, in Gaussian basis sets with density fitting. Elements beyond Kr have scalar-relativistic core potentials, and lighter ones no relativity.", "search": "The learned potential OrbMol-v2 searched each molecule's shapes, conformers and spins. It sought the path from random guesses with the bonds half made, and by drawing the free molecules together, and followed each saddle down on both sides. Isomers of one complex are taken to interconvert freely.", "structures": "The lowest few forms of each molecule and the lowest path's saddles were relaxed in ωB97X-D3(BJ), in def2-TZVP with def2-SVP on C and H. So were that path's intermediates, and the reactants' complex and the deepest one where the potential binds them by over 34 kJ/mol, in one whole spin. That functional also gave the harmonic vibrations (by finite differences), the dipoles, the Mayer bond orders and the Hirshfeld charges, whose free atoms are spherical, spin-restricted Hartree–Fock ones.", "energies": "Single points on those structures in def2-TZVPD, with no counterpoise correction. ωB97M-V is the main method, and each molecule has the spin that is lowest in it. Open shells are unrestricted, and so is a singlet saddle, pair's complex or molecule with a partly filled d shell, where ωB97X-D3(BJ) finds that lower. Those states were tested for stability only in that functional, from which the others start. The d⁰ molecules of Cr, Ru and Os were tested too, unless a doubt says otherwise, but are taken as open shells only where all four functionals prefer that by 8 kJ/mol or more, since exact exchange favours it. Other singlet molecules are restricted and untested. r²SCAN has no exact exchange, and usually puts barriers too low. Spin–orbit coupling is left out, but for the levels of free O, OH and halogen atoms, which are from separate first-order PBE0 runs in our DFT code.", "CCSD(T)": "On restricted Hartree–Fock orbitals with a frozen core, in def2-TZVPP, plus MP2's change on going to def2-QZVPP. It isn't extrapolated to a complete basis. Transition metals' outer s and p shells, and the d shells of Ga to Br and In to I, are correlated in these valence bases with no counterpoise correction, which overbinds their saddles and complexes (by up to 26 kJ/mol, or 39%, in a few tests in MP2).", "thermal_terms": "Ideal gases at 1 bar, of rigid rotors with unscaled harmonic vibrations, each in one conformer. The entropy of modes under about 100 cm⁻¹ is damped by Grimme's formula. All the methods share these terms.", "rates": "Transition-state theory from the free reactants over each saddle, with Eckart's tunnelling. That is in series with their meeting, as hard spheres 5 Å across, and with the products' parting, by detailed balance with such a meeting (or for a single product, with its falling apart at kT/h). They're forward rates, in the limit of high pressure, with any complex in a steady state. An error of 10 kJ/mol changes one eightfold at 300 °C. The shared entropies' error can be tenfold too, and isn't in the spread."}, "known_errors": ["Against measurements on small molecules, ωB97M-V missed three of our five marks. Its reaction enthalpies are off by 7 kJ/mol on average (8%) in 27 cases with no transition metal, which passed, and by 20 (24%) in 14 with one, which missed. Its 16 rates of abstraction are off threefold on average, which passed. Its 12 other rates are off twentyfold, and their changes between like cases by 106%, which missed. The worst are its only two of transition metals: Ti(NMe2)4 with NH3 is ten million times too slow, for no known reason, and Fe(CO)4 with H2, which changes spin, 20,000 times too fast. Its 20 activation energies are off by 7 kJ/mol (42%), which missed. In that order CCSD(T), which lacks that Ti case, is off by 6%, 16%, elevenfold, eightfold and 21%. Four more cases have no calculated rate. Nearly all the rates are of silanes and germanes, and none is of Mo, W, Ru, Rh or Ir, nor of an exchange between centres, a silylation, an addition to an oxo or a transfer of O.", "In 47 random cases with a rate, most of them small, a separate search from other random starts gave one over ten times higher in 1 (2%), by 300,000 times, and over ten times lower in 2.", "DFT refines only the potential's lowest saddle for a stage, unless that fails. "], "molecules": {"NbCl5": {"spin": "singlet", "reacting_bonds": ["Nb–Cl 2.30 Å, order 1.13"], "charges_e": ["Nb +0.74"], "dipole_D": 0.02, "symmetry_number": 6}, "CH3C(O)OH": {"spin": "singlet", "reacting_bonds": ["H–O 0.97 Å, order 0.95"], "dipole_D": 1.77, "symmetry_number": 1}, "Nb(CH3C(O)O)Cl4": {"spin": "singlet", "reacting_bonds": ["Nb–O 2.14 Å, order 0.60; summed over that group's 2 donor atoms, 1.19"], "charges_e": ["Nb +0.78"], "dipole_D": 3.07, "symmetry_number": 2}, "HCl": {"spin": "singlet", "reacting_bonds": ["H–Cl 1.28 Å, order 0.99"], "dipole_D": 1.26, "symmetry_number": 1}}, "reaction_enthalpy_at_298_K_kJ_mol": {"ωB97M-V": -34.6, "PW6B95-D3(BJ)": -25.7, "PBE0-D3(BJ)": -20.8, "r²SCAN-D4": -30.4, "CCSD(T)": -37.3, "range": "16.5 kJ/mol, 55% of their mean size", "signs": "agree"}, "of_which_zero_point_kJ_mol": -11.9, "reaction_entropy_at_298_K_J_mol_K": -25.4, "ωB97M-V_reaction_free_energy_at_1_bar_kJ_mol": {"100 °C": -24.9, "200 °C": -22.2, "300 °C": -19.7, "400 °C": -17.2}, "paths": [{"whole_spin": "singlet", "tries": 192, "path": "The lowest found. A lower one may exist.", "stages": [{"saddle_between": "the reactants' complex and the products' complex, by descents in DFT", "imaginary_mode_cm-1": "111i", "enthalpy_over_the_free_reactants_at_298_K_kJ_mol": {"ωB97M-V": -10.4, "PW6B95-D3(BJ)": -2.5, "PBE0-D3(BJ)": 1.2, "r²SCAN-D4": -3.5, "CCSD(T)": -8.8, "range": "11.6 kJ/mol, of values near zero", "signs": "too near zero to tell"}, "of_which_zero_point_kJ_mol": -8.4, "entropy_at_298_K_J_mol_K": -153.4, "parting": ["Nb–Cl 2.87 Å, order 0.36", "H–O 4.02 Å, order 0.00"], "forming": ["Nb–O 1.87 Å, order 0.99; summed over that group's 2 donor atoms, 1.03", "H–Cl 1.29 Å, order 0.94"], "charge_on_the_first_reactants_atoms_e": 0.02, "structure_Å": "Nb 0.00 0.00 0.00; Cl -0.18 2.34 0.12; Cl -2.67 0.38 -0.98; Cl 2.08 -0.29 0.79; Cl -0.61 -2.17 -0.42; Cl -1.14 -0.05 2.01; C 1.53 1.83 -3.21; H 1.69 2.54 -2.38; H 2.39 1.14 -3.23; H 1.44 2.37 -4.16; C 0.27 1.05 -2.94; O 0.39 0.27 -1.81; O -0.74 1.06 -3.58; H -2.92 1.38 -0.21"}], "lowest_complexes_found": [{"what": "the reactants' complex", "enthalpy_over_the_free_reactants_at_298_K_kJ_mol": {"ωB97M-V": -89.9, "PW6B95-D3(BJ)": -84.1, "PBE0-D3(BJ)": -85.0, "r²SCAN-D4": -88.9, "range": "5.8 kJ/mol, 7% of their mean size", "signs": "agree"}, "entropy_at_298_K_J_mol_K": -160.2, "parting": ["Nb–Cl 2.40 Å, order 0.91", "H–O 0.99 Å, order 0.87"], "forming": ["Nb–O 2.20 Å, order 0.35", "H–Cl 2.09 Å, order 0.14"], "charge_on_the_first_reactants_atoms_e": -0.19}]}], "rates": {"°C": [100, 200, 300, 400], "log10_rate_constant_cm3_per_molecule_and_s": {"ωB97M-V": [-13.0, -13.2, -13.3, -13.3], "PW6B95-D3(BJ)": [-14.1, -14.1, -14.0, -13.9], "PBE0-D3(BJ)": [-14.8, -14.6, -14.4, -14.3], "r²SCAN-D4": [-14.0, -14.0, -13.9, -13.8], "CCSD(T)": [-13.3, -13.4, -13.4, -13.4], "range": [1.8, 1.4, 1.1, 1.0]}, "ωB97M-V_log10_chance_per_collision": [-3.5, -3.8, -3.9, -3.9], "ωB97M-V_limited_at_300_°C_by": "a saddle", "ωB97M-V_tunnelling_factor_at_the_highest_saddle": [1.0, 1.0, 1.0, 1.0]}, "doubts": ["Some of these results are doubtful; see the notes after them."], "notes_on_the_results": {"doubts": ["Its highest saddle lies below the free reactants in electronic energy, where transition-state theory overstates the rate. No barrier was sought on the way into the complex before it."]}, "run_times": ["search over shapes, conformers and spins, with the learned potential OrbMol-v2, 4 runs (2 to 12 atoms): 10 to 50 s each on 4 vCPUs (AMD EPYC).", "ωB97X-D3(BJ) relaxations and vibrations, and single points in four functionals, in PySCF (6 atoms): 462 s on 8 vCPUs (AMD EPYC).", "ωB97X-D3(BJ) relaxations and vibrations, and single points in four functionals, in PySCF, 2 runs (2 to 8 atoms): 8 to 142 s each on 4 vCPUs (AMD EPYC).", "ωB97X-D3(BJ) relaxations and vibrations, and single points in four functionals, in PySCF (12 atoms): 1,659 s on 16 vCPUs (AMD EPYC).", "search for a reaction's path, with the learned potential OrbMol-v2, 2 runs (14 atoms): 385 to 815 s each on 16 vCPUs (AMD EPYC).", "ωB97X-D3(BJ) saddle search and vibrations, and single points in four functionals, in PySCF (14 atoms): 6,456 s on 16 vCPUs (Intel Xeon).", "ωB97X-D3(BJ) relaxation of a complex, its vibrations, and single points in four functionals, in PySCF (14 atoms): 1,620 s on 16 vCPUs (AMD EPYC).", "CCSD(T) in a triple-zeta basis, and MP2 in that and a quadruple-zeta one, in PySCF, 2 runs (12 to 14 atoms): 7,383 to 8,468 s each on 32 vCPUs (AMD EPYC, Intel Xeon).", "CCSD(T) in a triple-zeta basis, and MP2 in that and a quadruple-zeta one, in PySCF (6 atoms): 583 s on 16 vCPUs (AMD EPYC).", "CCSD(T) in a triple-zeta basis, and MP2 in that and a quadruple-zeta one, in PySCF (8 atoms): 94 s on 8 vCPUs (AMD EPYC).", "CCSD(T) in a triple-zeta basis, and MP2 in that and a quadruple-zeta one, in PySCF (2 atoms): 4 s on 4 vCPUs (AMD EPYC)."]}